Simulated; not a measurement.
{"series": "added HX (2.5 per nm², or 3/4 for each (1×1) cell of the unreconstructed face (a tetragonal cell, with twice the cubic one's area)), on bare tetragonal SrTiO₃(001), TiO₂-ended", "what_changes": "the halogen X", "about": "These values are gathered from the members' own records, and the series may have further members that aren't given here. A pair of members is compared in the methods that have both. The methods disagree on it if two put it in opposite orders, each by more than any stated margin, and it's otherwise too close to tell if one is within that margin. Signs are counted likewise. A percentage is null where the mean size is within the margin. Agreement between methods doesn't show that they're right.", "quantities": [{"quantity": "the mean energy of HX(g) → HX(surface, split or whole), in eV", "methods_and_checks": ["r²SCAN+rVV10, on the lowest structures that a search on learned potentials and DFT's relaxations found. A mean or a change counts from the starting surface. RPBE, rev-vdW-DF2 and HSE06 are single points on the r²SCAN+rVV10 structures and lattice, and of those only rev-vdW-DF2 has dispersion. The cell keeps the untreated lattice, so a modified layer can be strained. Energies have no zero-point, thermal or spin–orbit terms, and none is a barrier. These values haven't been checked against measurements."], "members": [{"member": "F", "note": "Back bonds broken in the cell: 6. Added atoms that lie beneath a neighbour, other than H on N, O or a halogen: 0. Still whole: 0 of the 3 HF.", "r²SCAN+rVV10": -2.03, "RPBE": -1.52, "rev-vdW-DF2": -1.81, "HSE06": -1.83}, {"member": "Cl", "note": "Back bonds broken in the cell: 4. Added atoms that lie beneath a neighbour, other than H on N, O or a halogen: 0. Still whole: 0 of the 3 HCl. New bonds among the surface's own atoms: 1 Ti–O. A structure with no broken back bond, and no added atom beneath a neighbour, is within 0.01 eV for each added atom, which is too near to rank. Formed, and still on the surface: 1 H₂O (1 bonded to an atom of the surface).", "r²SCAN+rVV10": -1.84, "RPBE": -1.2, "rev-vdW-DF2": -1.64, "HSE06": -1.62}, {"member": "Br", "note": "Back bonds broken in the cell: 4. Added atoms that lie beneath a neighbour, other than H on N, O or a halogen: 0. Still whole: 0 of the 3 HBr. New bonds among the surface's own atoms: 1 Ti–O. Formed, and still on the surface: 1 H₂O (1 bonded to an atom of the surface).", "r²SCAN+rVV10": -1.91, "RPBE": -1.22, "rev-vdW-DF2": -1.69, "HSE06": -1.67}], "agreement": {"margin": 0.03, "all methods": {"on_each_member's_sign": {"agree": 3, "disagree": 0}, "on_each_pair's_order": {"agree": 2, "disagree": 0, "too_close_to_tell": 1}}, "RPBE against r²SCAN+rVV10": {"on_each_member's_sign": {"agree": 3, "disagree": 0}, "on_each_pair's_order": {"agree": 2, "disagree": 0, "too_close_to_tell": 1}, "mean_difference": 0.613, "mean_absolute_difference_as_percent_of_the_mean_size": 31.8, "mean_absolute_difference_in_changes_between_members_as_percent_of_their_mean_size": 94.7}, "rev-vdW-DF2 against r²SCAN+rVV10": {"on_each_member's_sign": {"agree": 3, "disagree": 0}, "on_each_pair's_order": {"agree": 3, "disagree": 0}, "mean_difference": 0.213, "mean_absolute_difference_as_percent_of_the_mean_size": 11.1, "mean_absolute_difference_in_changes_between_members_as_percent_of_their_mean_size": 10.5}, "HSE06 against r²SCAN+rVV10": {"on_each_member's_sign": {"agree": 3, "disagree": 0}, "on_each_pair's_order": {"agree": 3, "disagree": 0}, "mean_difference": 0.22, "mean_absolute_difference_as_percent_of_the_mean_size": 11.4, "mean_absolute_difference_in_changes_between_members_as_percent_of_their_mean_size": 21.1}}}, {"quantity": "the rise of the vacuum level over the slab's inside, in eV", "methods_and_checks": ["r²SCAN+rVV10, on the lowest structures that a search on learned potentials and DFT's relaxations found. A mean or a change counts from the starting surface. RPBE, rev-vdW-DF2 and HSE06 are single points on the r²SCAN+rVV10 structures and lattice, and of those only rev-vdW-DF2 has dispersion. The cell keeps the untreated lattice, so a modified layer can be strained. Energies have no zero-point, thermal or spin–orbit terms, and none is a barrier. These values haven't been checked against measurements. A rebuilt layer's shift of levels depends on the structure that its search ended in, which all the methods share. In 76 such layers a second search moved it by a mean 22% (0.24 eV) in r²SCAN+rVV10, and by up to 2 eV, with a change of sign. It moved 78 plain overlayers' shifts by a mean 4%, and seven of those by 0.05 to 0.5 eV."], "members": [{"member": "F", "r²SCAN+rVV10": 0.61, "RPBE": 0.61, "rev-vdW-DF2": 0.55, "HSE06": 0.71}, {"member": "Cl", "r²SCAN+rVV10": 1.0, "RPBE": 1.02, "rev-vdW-DF2": 0.91, "HSE06": 1.06}, {"member": "Br", "r²SCAN+rVV10": 1.08, "RPBE": 1.09, "rev-vdW-DF2": 0.96, "HSE06": 1.15}], "agreement": {"margin": 0.03, "all methods": {"on_each_member's_sign": {"agree": 3, "disagree": 0}, "on_each_pair's_order": {"agree": 3, "disagree": 0}}, "RPBE against r²SCAN+rVV10": {"on_each_member's_sign": {"agree": 3, "disagree": 0}, "on_each_pair's_order": {"agree": 3, "disagree": 0}, "mean_difference": 0.01, "mean_absolute_difference_as_percent_of_the_mean_size": 1.1, "mean_absolute_difference_in_changes_between_members_as_percent_of_their_mean_size": 4.3}, "rev-vdW-DF2 against r²SCAN+rVV10": {"on_each_member's_sign": {"agree": 3, "disagree": 0}, "on_each_pair's_order": {"agree": 3, "disagree": 0}, "mean_difference": -0.09, "mean_absolute_difference_as_percent_of_the_mean_size": 10.0, "mean_absolute_difference_in_changes_between_members_as_percent_of_their_mean_size": 12.8}, "HSE06 against r²SCAN+rVV10": {"on_each_member's_sign": {"agree": 3, "disagree": 0}, "on_each_pair's_order": {"agree": 3, "disagree": 0}, "mean_difference": 0.0767, "mean_absolute_difference_as_percent_of_the_mean_size": 8.6, "mean_absolute_difference_in_changes_between_members_as_percent_of_their_mean_size": 8.5}}}, {"quantity": "the energy to take off H₂O(g), in eV", "methods_and_checks": ["r²SCAN+rVV10. Each value is one local removal from the lowest structure that a search found, with ligands from within 5 Å. What stays behind was only relaxed, so a value is an upper bound, and can jump by several eV between members with the atom that was within reach and how well its hole heals. All the methods share those structures, so their agreement doesn't make such a jump a trend in etching. None has been checked against a measurement. RPBE, rev-vdW-DF2 and HSE06 are single points on the r²SCAN+rVV10 structures and lattice, and of those only rev-vdW-DF2 has dispersion. The cell keeps the untreated lattice, so a modified layer can be strained. Energies have no zero-point, thermal or spin–orbit terms, and none is a barrier."], "members": [{"member": "F", "note": "Bonds cut: 1 Ti–O and 1 O–H. It had 1 of its 2 ligands, and took 1 from other atoms.", "r²SCAN+rVV10": 1.42, "RPBE": 0.85, "rev-vdW-DF2": 1.24, "HSE06": 1.19}, {"member": "Cl", "note": "Bonds cut: 1 Ti–O. It had 2 of its 2 ligands already.", "r²SCAN+rVV10": 1.67, "RPBE": 0.95, "rev-vdW-DF2": 1.5, "HSE06": 1.39}, {"member": "Br", "note": "Bonds cut: 1 Ti–O. It had 2 of its 2 ligands already.", "r²SCAN+rVV10": 1.71, "RPBE": 0.97, "rev-vdW-DF2": 1.52, "HSE06": 1.44}], "agreement": {"margin": 0.03, "all methods": {"on_each_member's_sign": {"agree": 3, "disagree": 0}, "on_each_pair's_order": {"agree": 2, "disagree": 0, "too_close_to_tell": 1}}, "RPBE against r²SCAN+rVV10": {"on_each_member's_sign": {"agree": 3, "disagree": 0}, "on_each_pair's_order": {"agree": 2, "disagree": 0, "too_close_to_tell": 1}, "mean_difference": -0.677, "mean_absolute_difference_as_percent_of_the_mean_size": 42.3, "mean_absolute_difference_in_changes_between_members_as_percent_of_their_mean_size": 58.6}, "rev-vdW-DF2 against r²SCAN+rVV10": {"on_each_member's_sign": {"agree": 3, "disagree": 0}, "on_each_pair's_order": {"agree": 2, "disagree": 0, "too_close_to_tell": 1}, "mean_difference": -0.18, "mean_absolute_difference_as_percent_of_the_mean_size": 11.2, "mean_absolute_difference_in_changes_between_members_as_percent_of_their_mean_size": 6.9}, "HSE06 against r²SCAN+rVV10": {"on_each_member's_sign": {"agree": 3, "disagree": 0}, "on_each_pair's_order": {"agree": 3, "disagree": 0}, "mean_difference": -0.26, "mean_absolute_difference_as_percent_of_the_mean_size": 16.2, "mean_absolute_difference_in_changes_between_members_as_percent_of_their_mean_size": 17.2}}}]}